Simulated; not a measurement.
{"subject": "Diffusion of P along the Σ3 (112)[1-10] symmetric tilt boundary of Mo (bcc)", "series": ["Solutes and the host's own atoms diffusing along the Σ3 (112)[1-10] symmetric tilt boundary of Mo (bcc), in which the moving element changes", "Diffusion of P along grain boundaries of Mo (bcc), in which the boundary changes", "Diffusion of P along the Σ3 (112)[1-10] symmetric tilt boundary of metals, in which the host changes"], "method": "Plane-wave PAW r²SCAN, at a cutoff of 450 eV, with no spin–orbit coupling, zero-point energy, tunnelling or entropy. The periodic cell has 120 sites and one defect, 8.9 Å from its images. Its size is fixed, as are the atoms at its second boundary, 12.9 Å away. The perfect crystal's cell has 128 sites, and meshes that are about as dense. A learned potential proposed the defect's forms and the hops between them, some of several atoms at once, within about 4.5 Å of the boundary. An optimiser of ours then relaxed on r²SCAN's forces the forms that might be lowest, and the forms and saddles of the lowest routes, aiming at 0.03 eV/Å, on 6 k-points and with a Gaussian smearing of 0.25 eV. Those runs had no spin. It passed by those of the host's hops that the potential, corrected by the case's DFT results, put about 0.3 eV or more under their route's top. Hops in which atoms pass from site to site in a ring round the cell were left out. Each relaxed hop was traced from end to end, in steps that move no atom by more than about 1 Å, so a short one may have no points but its ends and its top. No frequencies were calculated. Each energy is a single point on 30 k-points, with a search for lower electronic states, extrapolated from a smearing of 0.15 eV. There the program solves a few k-points and interpolates to the rest, and the search's trials take a coarser mesh. The other methods are such single points on r²SCAN's deciding structures, on 30 k-points, scaled to their own volume of Mo: PBEsol (300 eV, lengths × 0.9932) and RPBE (300 eV, lengths × 1.008). Lengths, charges and moments are r²SCAN's. A route is a chain of hops that carries P on without end, at least partly along the named direction, and its migration barrier is its highest point over that defect's lowest form. A guest and its vacancy or extra atom travel together, within about half the cell's width, so routes on which they part are left out. Each activation energy counts from the lowest state in its own cell, so where the boundary binds the mover it can have a higher one than the crystal and still carry more. An activation energy adds the cost of forming that defect from the lowest state of P in the same cell, with the host's atoms taken from or given to the perfect crystal.", "known_errors": "In random cases without a gap, a second search, twice as hard and on another potential, changed the easiest direction's value by 0.03 eV on average (2% of the mean value), and by over 0.1 eV in 4 of 32, and the other direction's by 0.02 eV on average (1% of the mean value), and by over 0.1 eV in 3 of 32. In tests, mostly of metals' grain boundaries, a new search in a cell of about twice the area changed the easiest direction's value by 0.15 eV on average (8% of the mean value), and by over 0.1 eV in 7 of 12, and the other direction's by 0.13 eV on average (6% of the mean value), and by over 0.1 eV in 3 of 11. One ordered boundary or interface at 0 K isn't a real one, which is more disordered and has many routes.", "lab_check": "This sort missed its lab check, of activation energies in metals. Differences between guests in one metal were off by 0.41 eV, or 148% of their measured size. Differences between metals' self-diffusion were off by 0.50 eV, or 54% of their measured size. Most guests' measurements are of the triple product, which includes segregation, and were compared with the route's top over the guest in the perfect crystal. The median of three of our higher-energy boundaries stood for a polycrystal. Each was taken in its easiest direction, though a real polycrystal needs the harder ones too.", "clean_boundary": {"method": "r²SCAN", "crystal": "bcc", "sigma": 3, "disorientation_deg": 60.0, "energy_J_m2": 0.627, "excess_volume_A": 0.07, "work_of_separation_J_m2": 5.64, "roomiest_hole_radius_A": 1.95, "roomiest_hole_radius_in_the_bulk_A": 1.76, "repeat_in_coincidence_cells": 1, "found_by": "A search of 3,682 trials on interatomic potentials, ranked by the learned PET-MAD, varied the grains' slide, the boundary's number of atoms and its repeat, at the crystal's composition. r²SCAN relaxed the lowest candidates, and this is the lowest of those that ended soundly, or the simplest that ties with it."}, "in_the_perfect_crystal": [{"defect": "P on a site", "searched": {"PET-MAD": {"starts": 5, "forms": 1}, "r²SCAN": {"forms": 1}}, "forms": [{"form": "A", "P": {"neighbours_A": {"Mo": [2.72, 2.72, 2.72, 2.72, 2.72, 2.72, 2.72, 2.72, 3.14, 3.14, 3.14, 3.14, 3.14, 3.14]}, "next_atom_beyond_those_A": 4.45, "Voronoi_volume_A3": 15.5, "from_the_nearest_Mo_site_A": 0.0, "Bader_charge_e": -1.04}, "over_the_lowest_form_eV": {"r²SCAN": 0.0}}], "lowest_form_over_the_lowest_state_of_P_here_eV": {"r²SCAN": 0.0, "PBEsol": 0.0, "RPBE": 0.0}}, {"defect": "P in place of Mo, with one Mo vacancy", "searched": {"PET-MAD": {"starts": 25, "forms": 6, "paths": 16}, "r²SCAN": {"forms": 2, "paths": 2}}, "forms": [{"form": "A", "P": {"neighbours_A": {"Mo": [2.65, 2.65, 2.66, 2.78, 2.78, 2.79, 2.88, 2.99, 2.99, 3.0, 3.25, 3.25, 3.25]}, "next_atom_beyond_those_A": 4.29, "Voronoi_volume_A3": 17.2, "from_the_nearest_Mo_site_A": 0.19, "Bader_charge_e": -0.99}, "emptiest_Mo_site_before_it_was_emptied": {"neighbours_A": {"Mo": [2.73, 2.73, 2.73, 2.73, 2.73, 2.73, 2.73, 2.73, 3.15, 3.15, 3.15, 3.15, 3.15, 3.15]}, "next_atom_beyond_those_A": 4.46, "Voronoi_volume_A3": 15.6}, "nearest_atom_to_that_site_now_A": 2.54, "P_to_that_A": 2.54, "over_the_lowest_form_eV": {"r²SCAN": 0.0}}, {"form": "B", "P": {"neighbours_A": {"Mo": [2.66, 2.66, 2.66, 2.66, 2.76, 2.76, 2.77, 2.77, 3.12, 3.13, 3.13, 3.13, 3.23]}, "next_atom_beyond_those_A": 4.37, "Voronoi_volume_A3": 15.7, "from_the_nearest_Mo_site_A": 0.08, "Bader_charge_e": -1.08}, "emptiest_Mo_site_before_it_was_emptied": {"neighbours_A": {"Mo": [2.73, 2.73, 2.73, 2.73, 2.73, 2.73, 2.73, 2.73, 3.15, 3.15, 3.15, 3.15, 3.15, 3.15]}, "next_atom_beyond_those_A": 4.46, "Voronoi_volume_A3": 15.6}, "nearest_atom_to_that_site_now_A": 2.7, "P_to_that_A": 3.07, "over_the_lowest_form_eV": {"r²SCAN": 0.15}}], "lowest_form_over_the_lowest_state_of_P_here_eV": {"r²SCAN": 2.67, "PBEsol": 2.69, "RPBE": 2.44}, "main_hops": [{"hop": 1, "between_forms": ["A", "A"], "atoms_that_move_A": [["P", 2.36]], "P_at_the_top": {"neighbours_A": {"Mo": [2.58, 2.58, 2.58, 2.58, 2.58, 2.59]}, "next_atom_beyond_those_A": 3.43, "Voronoi_volume_A3": 18.7, "Bader_charge_e": -0.85}, "top_over_its_two_ends_eV": {"r²SCAN": [0.28, 0.28]}, "top_over_the_lowest_form_eV": {"r²SCAN": 0.28}}, {"hop": 2, "between_forms": ["A", "B"], "atoms_that_move_A": [["Mo", 2.67]], "Mo_at_the_top": {"neighbours_A": {"Mo": [2.62, 2.62, 2.72, 2.73, 2.74], "P": [2.62]}, "next_atom_beyond_those_A": 3.14, "Voronoi_volume_A3": 19.2, "Bader_charge_e": 0.23}, "top_over_its_two_ends_eV": {"r²SCAN": [1.37, 1.22]}, "top_over_the_lowest_form_eV": {"r²SCAN": 1.37}}], "lowest_route_in_any_direction": {"hops_in_a_repeat": 5, "repeat_A": 2.74, "highest_hop": 2, "migration_barrier_eV": {"r²SCAN": 1.37, "PBEsol": 1.21, "RPBE": 1.18}}}, {"defect": "P as an interstitial, or on a site beside an interstitial Mo atom", "searched": {"PET-MAD": {"starts": 39, "forms": 2, "paths": 25}, "r²SCAN": {"forms": 1, "paths": 1}}, "forms": [{"form": "A", "P": {"neighbours_A": {"Mo": [2.16, 2.16, 2.31, 2.31, 2.31, 2.31]}, "next_atom_beyond_those_A": 3.55, "Voronoi_volume_A3": 11.5, "from_the_nearest_Mo_site_A": 1.58, "Bader_charge_e": -1.06}, "over_the_lowest_form_eV": {"r²SCAN": 0.0}}], "lowest_form_over_the_lowest_state_of_P_here_eV": {"r²SCAN": 3.84, "PBEsol": 4.06, "RPBE": 3.55}, "main_hops": [{"hop": 1, "between_forms": ["A", "A"], "atoms_that_move_A": [["P", 1.57]], "P_at_the_top": {"neighbours_A": {"Mo": [2.19, 2.2, 2.2, 2.21, 2.74, 2.76, 2.78, 2.81]}, "next_atom_beyond_those_A": 3.65, "Voronoi_volume_A3": 12.1, "Bader_charge_e": -0.94}, "top_over_its_two_ends_eV": {"r²SCAN": [0.38, 0.38]}, "top_over_the_lowest_form_eV": {"r²SCAN": 0.38}}], "lowest_route_in_any_direction": {"hops_in_a_repeat": 2, "repeat_A": 3.15, "highest_hop": 1, "migration_barrier_eV": {"r²SCAN": 0.38, "PBEsol": 0.3, "RPBE": 0.31}}}], "at_the_boundary": [{"defect": "P on a site", "searched": {"PET-MAD": {"starts": 20, "forms": 4}, "r²SCAN": {"forms": 1}}, "forms": [{"form": "A", "P": {"height_A": 1.47, "neighbours_A": {"Mo": [2.58, 2.64, 2.64, 2.68, 2.68, 2.72, 2.8, 2.81, 3.01, 3.08, 3.09, 3.25, 3.26]}, "next_atom_beyond_those_A": 3.95, "Voronoi_volume_A3": 15.3, "from_the_nearest_Mo_site_A": 0.11, "Bader_charge_e": -1.05}, "over_the_lowest_form_eV": {"r²SCAN": 0.0}}], "lowest_form_over_the_lowest_state_of_P_here_eV": {"r²SCAN": 0.0, "PBEsol": 0.0, "RPBE": 0.0}}, {"defect": "P in place of Mo, with one Mo vacancy", "searched": {"PET-MAD": {"starts": 111, "forms": 105, "paths": 375}, "r²SCAN": {"forms": 12, "paths": 8, "further_tops_looked_at": 7}}, "forms": [{"form": "A", "P": {"height_A": 1.07, "neighbours_A": {"Mo": [2.55, 2.56, 2.59, 2.66, 2.67, 2.76, 2.82]}, "next_atom_beyond_those_A": 3.18, "Voronoi_volume_A3": 18.2, "from_the_nearest_Mo_site_A": 1.2, "Bader_charge_e": -0.94}, "emptiest_Mo_site_before_it_was_emptied": {"height_A": 1.36, "neighbours_A": {"Mo": [2.69, 2.71, 2.71, 2.72, 2.73, 2.73, 2.77, 2.77, 3.13, 3.14, 3.14, 3.17, 3.17]}, "next_atom_beyond_those_A": 3.85, "Voronoi_volume_A3": 15.9}, "nearest_atom_to_that_site_now_A": 1.6, "P_to_that_A": 1.6, "over_the_lowest_form_eV": {"r²SCAN": 0.0}}, {"form": "B", "P": {"height_A": 1.36, "neighbours_A": {"Mo": [2.59, 2.63, 2.65, 2.65, 2.68, 2.79, 2.8, 2.84, 2.99, 3.09, 3.1, 3.18, 3.19]}, "next_atom_beyond_those_A": 3.97, "Voronoi_volume_A3": 15.3, "from_the_nearest_Mo_site_A": 0.13, "Bader_charge_e": -1.07}, "emptiest_Mo_site_before_it_was_emptied": {"height_A": 1.36, "neighbours_A": {"Mo": [2.69, 2.71, 2.71, 2.72, 2.73, 2.73, 2.77, 2.77, 3.13, 3.14, 3.14, 3.17, 3.17]}, "next_atom_beyond_those_A": 3.85, "Voronoi_volume_A3": 15.9}, "nearest_atom_to_that_site_now_A": 2.56, "P_to_that_A": 3.76, "over_the_lowest_form_eV": {"r²SCAN": 0.34}}, {"form": "C", "P": {"height_A": 0.02, "neighbours_A": {"Mo": [2.66, 2.66, 2.69, 2.71, 2.72, 2.73, 2.74, 3.12, 3.17, 3.17, 3.17, 3.18, 3.19]}, "next_atom_beyond_those_A": 4.42, "Voronoi_volume_A3": 16.8, "from_the_nearest_Mo_site_A": 0.04, "Bader_charge_e": -1.04}, "emptiest_Mo_site_before_it_was_emptied": {"height_A": 1.36, "neighbours_A": {"Mo": [2.69, 2.71, 2.71, 2.72, 2.73, 2.73, 2.77, 2.77, 3.13, 3.14, 3.14, 3.17, 3.17]}, "next_atom_beyond_those_A": 3.85, "Voronoi_volume_A3": 15.9}, "nearest_atom_to_that_site_now_A": 2.54, "P_to_that_A": 2.76, "over_the_lowest_form_eV": {"r²SCAN": 0.39}}, {"form": "D", "P": {"height_A": 1.47, "neighbours_A": {"Mo": [2.56, 2.63, 2.64, 2.65, 2.67, 2.69, 2.81, 3.0, 3.05, 3.09, 3.21, 3.28]}, "next_atom_beyond_those_A": 3.96, "Voronoi_volume_A3": 16.3, "from_the_nearest_Mo_site_A": 0.12, "Bader_charge_e": -1.07}, "emptiest_Mo_site_before_it_was_emptied": {"height_A": 0.0, "neighbours_A": {"Mo": [2.73, 2.73, 2.76, 2.76, 2.77, 2.77, 2.77, 2.77, 3.17, 3.17, 3.17, 3.17, 3.19, 3.19]}, "next_atom_beyond_those_A": 4.46, "Voronoi_volume_A3": 16.2}, "nearest_atom_to_that_site_now_A": 2.66, "P_to_that_A": 2.83, "over_the_lowest_form_eV": {"r²SCAN": 0.49}}, {"form": "E", "P": {"height_A": 0.39, "neighbours_A": {"Mo": [2.53, 2.58, 2.58, 2.65, 2.65, 2.88, 3.13, 3.13, 3.32]}, "next_atom_beyond_those_A": 3.66, "Voronoi_volume_A3": 18.9, "from_the_nearest_Mo_site_A": 1.06, "Bader_charge_e": -0.91}, "emptiest_Mo_site_before_it_was_emptied": {"height_A": 1.36, "neighbours_A": {"Mo": [2.69, 2.71, 2.71, 2.72, 2.73, 2.73, 2.77, 2.77, 3.13, 3.14, 3.14, 3.17, 3.17]}, "next_atom_beyond_those_A": 3.85, "Voronoi_volume_A3": 15.9}, "nearest_atom_to_that_site_now_A": 1.81, "P_to_that_A": 1.81, "over_the_lowest_form_eV": {"r²SCAN": 0.57}}, {"form": "F", "P": {"height_A": 0.04, "neighbours_A": {"Mo": [2.62, 2.65, 2.71, 2.71, 2.71, 2.73, 2.73, 2.73, 3.1, 3.1, 3.18, 3.23, 3.23]}, "next_atom_beyond_those_A": 4.39, "Voronoi_volume_A3": 15.6, "from_the_nearest_Mo_site_A": 0.04, "Bader_charge_e": -1.1}, "emptiest_Mo_site_before_it_was_emptied": {"height_A": 2.61, "neighbours_A": {"Mo": [2.71, 2.71, 2.72, 2.73, 2.73, 2.73, 2.73, 2.76, 3.14, 3.14, 3.14, 3.14, 3.15, 3.19]}, "next_atom_beyond_those_A": 4.44, "Voronoi_volume_A3": 15.6}, "nearest_atom_to_that_site_now_A": 2.63, "P_to_that_A": 3.15, "over_the_lowest_form_eV": {"r²SCAN": 0.8}}], "lowest_form_over_the_lowest_state_of_P_here_eV": {"r²SCAN": 2.33, "PBEsol": 2.42, "RPBE": 2.14}, "main_hops": [{"hop": 1, "between_forms": ["C", "D"], "atoms_that_move_A": [["P", 2.82]], "P_at_the_top": {"height_A": 0.89, "neighbours_A": {"Mo": [2.43, 2.45, 2.47, 2.53, 2.56]}, "next_atom_beyond_those_A": 3.24, "Voronoi_volume_A3": 18.6, "Bader_charge_e": -0.88}, "top_over_its_two_ends_eV": {"r²SCAN": [0.42, 0.32]}, "top_over_the_lowest_form_eV": {"r²SCAN": 0.81}}, {"hop": 2, "between_forms": ["one that isn't listed", "A"], "atoms_that_move_A": [["Mo", 2.67], ["P", 1.27]], "P_at_the_top": {"height_A": 1.46, "neighbours_A": {"Mo": [2.51, 2.54, 2.59, 2.6, 2.68, 2.69, 2.7, 2.78, 2.96, 3.08, 3.08]}, "next_atom_beyond_those_A": 3.32, "Voronoi_volume_A3": 14.6, "Bader_charge_e": -1.11}, "top_over_the_lowest_form_eV": {"r²SCAN": 1.53}}, {"hop": 3, "between_forms": ["E", "B"], "atoms_that_move_A": [["Mo", 2.76], ["P", 1.78]], "P_at_the_top": {"height_A": 1.37, "neighbours_A": {"Mo": [2.65, 2.66, 2.67, 2.68, 2.68, 2.74, 2.76, 3.06, 3.12, 3.12, 3.19, 3.19, 3.21]}, "next_atom_beyond_those_A": 3.99, "Voronoi_volume_A3": 16.2, "Bader_charge_e": -1.06}, "top_over_its_two_ends_eV": {"r²SCAN": [0.98, 1.2]}, "top_over_the_lowest_form_eV": {"r²SCAN": 1.54}}, {"hop": 4, "between_forms": ["C", "F"], "atoms_that_move_A": [["Mo", 2.59]], "Mo_at_the_top": {"height_A": 2.04, "neighbours_A": {"Mo": [2.6, 2.62, 2.7, 2.73, 2.75], "P": [2.65]}, "next_atom_beyond_those_A": 3.06, "Voronoi_volume_A3": 18.8, "Bader_charge_e": 0.2}, "top_over_its_two_ends_eV": {"r²SCAN": [1.23, 0.82]}, "top_over_the_lowest_form_eV": {"r²SCAN": 1.62}}], "lowest_route_along_[1-10]": {"hops_in_a_repeat": 6, "repeat_A": {"[1-10]": 4.46, "[11-1]": 0.0}, "highest_hop": 4, "migration_barrier_eV": {"r²SCAN": 1.62, "PBEsol": 1.4, "RPBE": 1.43}}, "lowest_route_along_[11-1]": {"hops_in_a_repeat": 8, "repeat_A": {"[1-10]": 0.0, "[11-1]": 2.73}, "highest_hop": 3, "migration_barrier_eV": {"r²SCAN": 1.54, "PBEsol": 1.38, "RPBE": 1.37}}}, {"defect": "P as an interstitial, or on a site beside an interstitial Mo atom", "searched": {"PET-MAD": {"starts": 118, "forms": 28, "paths": 818}, "r²SCAN": {"forms": 8, "paths": 10, "further_tops_looked_at": 50}}, "forms": [{"form": "A", "P": {"height_A": 0.0, "neighbours_A": {"Mo": [2.22, 2.25, 2.25, 2.36, 2.36, 2.48]}, "next_atom_beyond_those_A": 2.96, "Voronoi_volume_A3": 11.8, "from_the_nearest_Mo_site_A": 1.64, "Bader_charge_e": -1.12}, "over_the_lowest_form_eV": {"r²SCAN": 0.0}}, {"form": "B", "P": {"height_A": 1.27, "neighbours_A": {"Mo": [2.22, 2.22, 2.27, 2.31, 2.43, 2.49]}, "next_atom_beyond_those_A": 2.93, "Voronoi_volume_A3": 11.8, "from_the_nearest_Mo_site_A": 1.5, "Bader_charge_e": -1.11}, "host_atoms_well_off_their_sites": 1, "over_the_lowest_form_eV": {"r²SCAN": 0.96}}, {"form": "C", "P": {"height_A": 1.74, "neighbours_A": {"Mo": [2.19, 2.25, 2.34]}, "next_atom_beyond_those_A": 2.66, "Voronoi_volume_A3": 13.1, "from_the_nearest_Mo_site_A": 0.82, "Bader_charge_e": -1.01}, "Mo_atom_farthest_off_a_site": {"height_A": 1.0, "neighbours_A": {"P": [2.19], "Mo": [2.39, 2.59, 2.6, 2.7, 2.79, 2.79]}, "next_atom_beyond_those_A": 2.88, "Voronoi_volume_A3": 14.1, "from_the_nearest_Mo_site_A": 1.38}, "P_to_that_A": 2.19, "host_atoms_well_off_their_sites": 2, "over_the_lowest_form_eV": {"r²SCAN": 0.99}}, {"form": "D", "P": {"height_A": 1.21, "neighbours_A": {"Mo": [2.17, 2.19, 2.29, 2.31, 2.31, 2.32]}, "next_atom_beyond_those_A": 3.45, "Voronoi_volume_A3": 11.6, "from_the_nearest_Mo_site_A": 1.53, "Bader_charge_e": -1.1}, "over_the_lowest_form_eV": {"r²SCAN": 1.19}}], "lowest_form_over_the_lowest_state_of_P_here_eV": {"r²SCAN": 1.91, "PBEsol": 2.05, "RPBE": 1.74}, "main_hops": [{"hop": 1, "between_forms": ["B", "D"], "atoms_that_move_A": [["P", 0.82]], "P_at_the_top": {"height_A": 0.99, "neighbours_A": {"Mo": [2.17, 2.26, 2.3, 2.31, 2.37, 2.6]}, "next_atom_beyond_those_A": 2.84, "Voronoi_volume_A3": 12.1, "Bader_charge_e": -1.09}, "top_over_its_two_ends_eV": {"r²SCAN": [0.27, 0.04]}, "top_over_the_lowest_form_eV": {"r²SCAN": 1.23}}, {"hop": 2, "between_forms": ["B", "C"], "atoms_that_move_A": [["P", 1.61], ["Mo", 0.91]], "P_at_the_top": {"height_A": 1.34, "neighbours_A": {"Mo": [2.19, 2.29, 2.35, 2.37, 2.46, 2.68, 2.78, 2.86]}, "next_atom_beyond_those_A": 3.49, "Voronoi_volume_A3": 12.8, "Bader_charge_e": -1.08}, "top_over_its_two_ends_eV": {"r²SCAN": [0.33, 0.3]}, "top_over_the_lowest_form_eV": {"r²SCAN": 1.29}}, {"hop": 3, "between_forms": ["A", "D"], "atoms_that_move_A": [["P", 2.2]], "P_at_the_top": {"height_A": 0.7, "neighbours_A": {"Mo": [2.17, 2.21, 2.26, 2.32, 2.43, 2.69]}, "next_atom_beyond_those_A": 3.03, "Voronoi_volume_A3": 12.5, "Bader_charge_e": -1.0}, "top_over_its_two_ends_eV": {"r²SCAN": [1.56, 0.37]}, "top_over_the_lowest_form_eV": {"r²SCAN": 1.56}}], "lowest_route_along_[1-10]": {"hops_in_a_repeat": 4, "repeat_A": {"[1-10]": 4.46, "[11-1]": 0.0}, "highest_hop": 2, "migration_barrier_eV": {"r²SCAN": 1.29, "PBEsol": 1.25, "RPBE": 1.22}}, "lowest_route_along_[11-1]": {"hops_in_a_repeat": 3, "repeat_A": {"[1-10]": 0.0, "[11-1]": 2.73}, "highest_hop": 3, "migration_barrier_eV": {"r²SCAN": 1.56, "PBEsol": 1.54, "RPBE": 1.45}}}], "result": {"in the perfect crystal": {"carried_in_r²SCAN_by": "P in place of Mo, with one Mo vacancy", "activation_energy_eV": {"r²SCAN": 4.04, "PBEsol": 3.9, "RPBE": 3.62}}, "along [1-10]": {"carried_in_r²SCAN_by": "P as an interstitial, or on a site beside an interstitial Mo atom", "activation_energy_eV": {"r²SCAN": 3.2, "PBEsol": 3.3, "RPBE": 2.95}}, "along [11-1]": {"carried_in_r²SCAN_by": "P as an interstitial, or on a site beside an interstitial Mo atom", "activation_energy_eV": {"r²SCAN": 3.48, "PBEsol": 3.59, "RPBE": 3.18}}, "segregation_energy_eV_negative_if_bound": {"r²SCAN": -0.47, "PBEsol": -0.39, "RPBE": -0.43}, "easiest_top_over_the_lowest_state_in_the_perfect_crystal_eV": {"r²SCAN": 2.73, "PBEsol": 2.91, "RPBE": 2.52}, "easiest_direction_less_the_perfect_crystal_eV": {"r²SCAN": -0.84, "PBEsol": -0.6, "RPBE": -0.66}, "agreement": "The methods agree on the sign. In r²SCAN, PBEsol and RPBE the activation energy is lower along the boundary. They span 0.24 eV, or 29% of the largest.", "with_the_segregation_energy_counted": {"about": "That difference plus the segregation energy is the change in the activation energy of the flux of P, while it's dilute and in equilibrium with the perfect crystal. A strongly bound one soon fills its sites, and then gains less.", "easiest_direction_less_the_perfect_crystal_eV": {"r²SCAN": -1.31, "PBEsol": -0.99, "RPBE": -1.1}, "agreement": "The methods agree on the sign. In r²SCAN, PBEsol and RPBE that flux has a lower activation energy along the boundary. They span 0.32 eV, or 24% of the largest."}, "log10_rates": {"about": "The common logarithm of (kT/h) exp(−E/kT), per second, with that activation energy as E. The prefactor is assumed, and entropies and correlation are left out, so it may be off by a few powers of ten.", "at_100_C": {"easiest direction": {"r²SCAN": -30.3, "PBEsol": -31.7, "RPBE": -27.0, "spread": 4.7}, "perfect crystal": {"r²SCAN": -41.7, "PBEsol": -39.8, "RPBE": -36.0, "spread": 5.7}}, "at_400_C": {"easiest direction": {"r²SCAN": -10.8, "PBEsol": -11.6, "RPBE": -8.9, "spread": 2.7}, "perfect crystal": {"r²SCAN": -17.1, "PBEsol": -16.1, "RPBE": -14.0, "spread": 3.1}}}}, "structures": {"of": "P as an interstitial, or on a site beside an interstitial Mo atom, at the boundary, relaxed in r²SCAN", "cell_A": [[8.9117, 0.0, 0.0], [4.4559, 8.186, 0.0], [0.0, 0.0, 25.8702]], "boundary_at_z_A": 12.94, "symbols": "Mo Mo Mo Mo Mo Mo Mo Mo Mo Mo Mo Mo Mo Mo Mo Mo Mo Mo Mo Mo Mo Mo Mo Mo Mo Mo Mo Mo Mo Mo Mo Mo Mo Mo Mo Mo Mo Mo Mo Mo Mo Mo Mo Mo Mo Mo Mo Mo Mo Mo Mo Mo Mo Mo Mo Mo Mo Mo Mo Mo Mo Mo Mo Mo Mo Mo Mo Mo Mo Mo Mo Mo Mo Mo Mo Mo Mo Mo Mo Mo Mo Mo Mo Mo Mo Mo Mo Mo Mo Mo Mo Mo Mo Mo Mo Mo Mo Mo Mo Mo Mo Mo Mo Mo Mo Mo Mo Mo Mo Mo Mo Mo Mo Mo Mo Mo Mo Mo Mo Mo P", "lowest_form_A": [[2.23, 0.47, 0.0], [0.0, 2.27, 1.36], [0.0, 2.27, 24.51], [6.68, 0.47, 0.0], [4.46, 2.27, 1.36], [4.46, 2.27, 24.51], [6.68, 3.2, 0.0], [4.46, 5.0, 1.36], [4.46, 5.0, 24.51], [6.68, 5.92, 0.0], [4.46, 7.73, 1.36], [4.46, 7.73, 24.51], [11.14, 3.2, 0.0], [8.91, 5.0, 1.36], [8.91, 5.0, 24.51], [11.14, 5.92, 0.0], [8.91, 7.73, 1.36], [8.91, 7.73, 24.51], [2.23, 1.37, 2.6], [0.0, 0.44, 3.88], [2.24, 2.26, 5.16], [0.01, 1.36, 6.44], [2.24, 0.44, 7.74], [0.0, 2.28, 8.99], [2.21, 1.37, 10.29], [-0.16, 0.52, 11.51], [2.21, 2.35, 12.93], [-0.16, 0.52, 14.35], [2.21, 1.37, 15.58], [0.0, 2.28, 16.88], [2.23, 0.45, 18.13], [0.01, 1.36, 19.43], [2.23, 2.26, 20.71], [0.0, 0.44, 21.99], [2.23, 1.37, 23.27], [6.69, 1.37, 2.6], [4.46, 0.44, 3.88], [6.69, 2.26, 5.15], [4.46, 1.35, 6.44], [6.69, 0.45, 7.71], [4.47, 2.28, 8.99], [6.66, 1.38, 10.27], [4.43, 0.55, 11.49], [6.62, 2.26, 12.93], [4.43, 0.55, 14.38], [6.66, 1.38, 15.6], [4.47, 2.28, 16.88], [6.69, 0.45, 18.16], [4.46, 1.36, 19.43], [6.69, 2.26, 20.72], [4.46, 0.44, 21.99], [6.68, 1.37, 23.27], [6.68, 4.1, 2.6], [4.46, 3.17, 3.88], [6.69, 4.99, 5.15], [4.47, 4.09, 6.44], [6.68, 3.18, 7.72], [4.48, 5.01, 9.01], [6.69, 4.09, 10.3], [4.47, 3.22, 11.56], [6.7, 5.01, 12.93], [4.47, 3.23, 14.31], [6.69, 4.09, 15.57], [4.48, 5.01, 16.86], [6.68, 3.18, 18.15], [4.46, 4.09, 19.43], [6.69, 4.99, 20.72], [4.46, 3.17, 21.99], [6.69, 4.1, 23.27], [6.68, 6.83, 2.6], [4.46, 5.9, 3.88], [6.69, 7.72, 5.16], [4.47, 6.82, 6.44], [6.69, 5.91, 7.74], [4.46, 7.73, 9.0], [6.7, 6.82, 10.34], [4.46, 5.92, 11.55], [6.15, 7.94, 12.94], [4.46, 5.92, 14.31], [6.7, 6.82, 15.53], [4.46, 7.73, 16.87], [6.69, 5.91, 18.13], [4.47, 6.82, 19.43], [6.69, 7.72, 20.71], [4.46, 5.9, 21.99], [6.68, 6.83, 23.27], [11.14, 4.1, 2.6], [8.92, 3.17, 3.88], [11.15, 4.99, 5.15], [8.91, 4.08, 6.42], [11.15, 3.17, 7.72], [8.92, 4.97, 8.93], [11.2, 4.05, 10.27], [8.91, 3.16, 11.56], [11.23, 4.98, 12.93], [8.91, 3.16, 14.31], [11.19, 4.05, 15.6], [8.92, 4.97, 16.94], [11.15, 3.17, 18.15], [8.91, 4.09, 19.44], [11.15, 4.99, 20.72], [8.92, 3.17, 21.99], [11.14, 4.1, 23.27], [11.14, 6.83, 2.6], [8.91, 5.9, 3.88], [11.15, 7.72, 5.15], [8.92, 6.82, 6.43], [11.15, 5.9, 7.71], [8.91, 7.72, 9.0], [11.17, 6.82, 10.25], [9.1, 5.72, 11.36], [11.05, 7.67, 12.93], [9.1, 5.72, 14.51], [11.17, 6.82, 15.61], [8.91, 7.72, 16.87], [11.15, 5.9, 18.16], [8.92, 6.82, 19.44], [11.15, 7.72, 20.72], [8.92, 5.9, 21.99], [11.14, 6.83, 23.27], [8.17, 7.02, 12.93]], "top_of_the_easiest_route_A": [[2.23, 0.47, 0.0], [0.0, 2.27, 1.36], [0.0, 2.27, 24.51], [6.68, 0.47, 0.0], [4.46, 2.27, 1.36], [4.46, 2.27, 24.51], [6.68, 3.2, 0.0], [4.46, 5.0, 1.36], [4.46, 5.0, 24.51], [6.68, 5.92, 0.0], [4.46, 7.73, 1.36], [4.46, 7.73, 24.51], [11.14, 3.2, 0.0], [8.91, 5.0, 1.36], [8.91, 5.0, 24.51], [11.14, 5.92, 0.0], [8.91, 7.73, 1.36], [8.91, 7.73, 24.51], [2.22, 1.39, 2.6], [-0.01, 0.48, 3.89], [2.22, 2.32, 5.17], [-0.01, 1.43, 6.46], [2.2, 0.54, 7.73], [-0.03, 2.42, 9.01], [2.2, 1.54, 10.22], [2.18, 2.13, 12.97], [0.01, 0.31, 14.19], [2.22, 1.23, 15.58], [0.0, 2.14, 16.83], [2.23, 0.36, 18.15], [0.0, 1.28, 19.43], [2.23, 2.21, 20.72], [0.0, 0.41, 21.98], [2.23, 1.35, 23.27], [6.68, 1.39, 2.6], [4.45, 0.48, 3.89], [6.68, 2.33, 5.16], [4.44, 1.43, 6.44], [6.67, 0.55, 7.7], [4.4, 2.41, 8.97], [6.47, 1.48, 10.19], [4.36, 0.77, 11.6], [6.51, 2.21, 13.04], [4.49, 0.3, 14.34], [6.69, 1.24, 15.59], [4.46, 2.16, 16.87], [6.7, 0.36, 18.14], [4.46, 1.28, 19.43], [6.69, 2.21, 20.71], [4.46, 0.4, 21.99], [6.69, 1.35, 23.27], [6.68, 4.12, 2.6], [4.45, 3.21, 3.89], [6.67, 5.06, 5.16], [4.44, 4.17, 6.44], [6.67, 3.28, 7.72], [4.46, 5.12, 9.03], [6.67, 4.14, 10.33], [4.38, 3.35, 11.57], [6.67, 4.83, 13.03], [4.4, 3.03, 14.31], [6.68, 3.96, 15.6], [4.46, 4.88, 16.88], [6.69, 3.08, 18.15], [4.46, 4.01, 19.43], [6.69, 4.94, 20.71], [4.46, 3.14, 21.99], [6.69, 4.08, 23.27], [6.68, 6.85, 2.6], [4.45, 5.94, 3.89], [6.67, 7.78, 5.17], [4.45, 6.9, 6.48], [6.67, 5.99, 7.73], [4.44, 7.86, 9.11], [6.8, 6.81, 10.26], [4.45, 5.95, 11.61], [6.86, 7.41, 13.21], [4.45, 5.76, 14.33], [6.69, 6.67, 15.64], [4.46, 7.62, 16.85], [6.68, 5.81, 18.17], [4.46, 6.75, 19.43], [6.69, 7.67, 20.72], [4.46, 5.86, 21.98], [6.68, 6.81, 23.27], [11.14, 4.12, 2.6], [8.91, 3.21, 3.89], [11.13, 5.06, 5.17], [8.91, 4.17, 6.45], [11.13, 3.3, 7.71], [8.93, 5.12, 9.04], [11.13, 4.25, 10.3], [8.94, 4.02, 11.79], [11.16, 4.88, 13.04], [8.9, 3.05, 14.32], [11.15, 3.95, 15.59], [8.93, 4.88, 16.88], [11.15, 3.08, 18.15], [8.92, 4.01, 19.43], [11.14, 4.94, 20.71], [8.91, 3.14, 21.98], [11.14, 4.08, 23.27], [11.14, 6.85, 2.6], [8.9, 5.94, 3.89], [11.13, 7.78, 5.17], [8.9, 6.89, 6.45], [11.14, 6.02, 7.74], [8.89, 7.84, 9.0], [11.16, 6.97, 10.32], [8.98, 6.48, 11.75], [11.15, 7.63, 13.0], [8.97, 5.74, 14.38], [11.17, 6.71, 15.58], [8.93, 7.62, 16.88], [11.15, 5.81, 18.15], [8.92, 6.74, 19.43], [11.14, 7.67, 20.72], [8.91, 5.86, 21.99], [11.14, 6.8, 23.27], [-0.44, 1.65, 11.62], [0.94, -0.06, 11.6]]}, "run_times": ["search for forms and paths on the learned potential PET-MAD, 26 runs (119 to 129 atoms): 2 to 1,347 s each on 8 vCPUs (AMD EPYC, Intel Xeon).", "search for forms and paths on the learned potential PET-MAD, 2 runs (119 to 121 atoms): 901 to 5,452 s each on 16 vCPUs (AMD EPYC, Intel Xeon).", "force constants on the learned potential PET-MAD, from which DFT's optimiser starts, 15 runs (119 to 121 atoms): 25 to 174 s each on 8 vCPUs (AMD EPYC, Intel Xeon).", "r²SCAN relaxations of forms, paths and saddles in the DFT code, 22 runs (119 to 121 atoms): 14 to 151 s each on one H100.", "r²SCAN single point, with a search for lower electronic states, in the DFT code, 25 runs (119 to 129 atoms): 32 to 61 s each on one H100.", "PBEsol stresses of the perfect crystal, for its lattice, in the DFT code (1 atoms): 5 s on 16 vCPUs (AMD EPYC).", "PBEsol single point, with a search for lower electronic states, in the DFT code, 14 runs (119 to 129 atoms): 20 to 29 s each on one H100.", "RPBE stresses of the perfect crystal, for its lattice, in the DFT code (1 atoms): 4 s on 16 vCPUs (AMD EPYC).", "RPBE single point, with a search for lower electronic states, in the DFT code, 14 runs (119 to 129 atoms): 16 to 33 s each on one H100.", "r²SCAN single point, with a search for lower electronic states, in the DFT code (120 atoms): 39 s on one H200.", "PBEsol single point, with a search for lower electronic states, in the DFT code (120 atoms): 22 s on one H200.", "RPBE single point, with a search for lower electronic states, in the DFT code (120 atoms): 23 s on one H200.", "r²SCAN relaxations of forms, paths and saddles in the DFT code, 7 runs (127 to 129 atoms): 489 to 1,175 s each on 8 vCPUs (AMD EPYC 9755).", "r²SCAN single point, with a search for lower electronic states, in the DFT code (128 atoms): 265 s on 16 vCPUs (AMD EPYC).", "PBEsol single point, with a search for lower electronic states, in the DFT code (128 atoms): 143 s on 16 vCPUs (AMD EPYC).", "RPBE single point, with a search for lower electronic states, in the DFT code (128 atoms): 108 s on 16 vCPUs (AMD EPYC)."]}